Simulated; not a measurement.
{"property": "local vibrational modes of a defect", "host": "cuprite Cu₂O", "formula": "Cu2O", "defect": "N on a site of O paired with N on a site of O", "symbol": "N_O–N_O", "charge": "-1", "space_group_of_the_host": "Pn-3m", "series": ["Local modes of N on a site of O paired with another defect, in cuprite Cu₂O", "Local modes of N_O–N_O in cuprite Cu₂O, by charge", "Local modes of N_O–N_O(-1) across hosts"], "method": "Every value is calculated by DFT, and not measured, in the plane-wave PAW program VASP 6.6.1, and is in the meta-GGA r²SCAN unless it's under another method's name. The cell has 72 sites, on the lattice of r²SCAN in our DFT code, with one mean-value k-point, a cutoff of 500 eV and the PAW files Cu_GW, N_GW_new and O_GW_new. Its charge has a uniform background, and its forces no correction for that. Each run began with a rough one in PBEsol, from neutral atoms, whose mismatch in charge can set off a BRMIX warning there. The form and spin that it starts from were the lowest at this charge in HSE06, in a search of many sites, shapes and spins in our DFT code, on an earlier build, in which this charge is stable for some Fermi levels. That leaves out states whose carrier spreads into the host's bands. Such a search misses a lower form in about 4% of cases. r²SCAN relaxed that start, and moved each light atom (N#2 and N#1) by ±0.02 Å along three axes. The other force constants began as the perfect supercell's in r²SCAN, with guessed springs for new bonds. Those that a local mode needs were then calculated, by further moves along it, until at least 95% of it lay along calculated moves. That analysis is by our own code. To compare methods, the screened hybrid HSE06 and the GGAs PBEsol and RPBE were each set to relax the defect in that cell, and to move it there along the highest of those modes, up to three (only the highest of a degenerate set), allowing for a small change in their shape. As a check, r²SCAN did the same in a larger cell, of 120 sites. All keep that one lattice. Each method's own would change its values. There is no dispersion term, spin–orbit coupling, temperature or zero-point expansion of the lattice.", "lab_check": "For modes of heavier atoms, r²SCAN passed a check against 45 measured lines in semiconductors, with none in an oxide. It found no mode for one. Its harmonic values of the rest were 2.0% off on average and 9% at worst, and its changes between defects in one host were 8% off, with the right sign in 269 of the 270 that were over 3%. HSE06 was about 2% off, and PBEsol and RPBE 3 to 4% too low. Over both H and heavier atoms, 45 isotope shifts were 4.6% off. Most of the measured lines were read in abstracts, reviews and tables, and no mode in a gap of the host's bands was among them.", "known_error": "In 95 defects in oxides, nitrides and other crystals with wide gaps, a cell of about twice this size changed local modes by 0.5% on average and 2.6% at most, but for one that relaxed otherwise. A 2×2×2 k-mesh changed those of about 120 defects by 0.2% on average and 3% at most. Harder PAW files at 950 eV changed 115 defects' modes by 0.5% on average and 7% at most. Moving every atom changed three defects' by at most 0.2%. A mode near a band's edge can count as local in one cell and not in another, and one can be missed if it's weakly localised, above all in a gap, or if it lies mostly on a displaced neighbour. Under 1,000 cm⁻¹ HSE06's values, which come from its forces, are now and then rough. ", "definitions": "A local mode here lies outside the perfect crystal's phonon bands (over 1% above their top, or in a gap and 2.5% clear of them), and has at least 30% of its kinetic energy on the light atoms and their neighbours. The defect's other atoms may have modes of their own, which are given apart, and only where they were calculated and lie over 2% above the bands. The point group is that of the atoms within about 3 Å of the defect, to 0.05 Å. Modes that it makes degenerate are given as one, at their mean, since the cell's shape and its k-points can split them, and can lower the point group too. Wavenumbers are harmonic unless they're called anharmonic, and are for each element's commonest isotope. Whether a mode shows in infrared absorption or Raman scattering isn't calculated. A light atom's force constants and own wavenumbers are with every other atom held, along its three principal axes, and aren't lines of a spectrum. Its quartiles are those of the wavenumbers among which its kinetic energy along that axis is shared once all atoms move. Inside the host's bands these are rough, since they rest mostly on the perfect crystal's force constants, and are no sharp lines. A small v is a vacancy.", "notes": ["In r²SCAN an empty level lies only 0.15 eV above a filled one of the same spin, which can soften its modes too much."], "structure_in_r²SCAN": {"shape": "One N lies on a 4-fold site of O, with 4 Cu at 1.80 Å. One N lies on a 4-fold site of O, with 4 Cu at 1.80 Å. Those two atoms are 4.17 Å apart.", "point_group": "D2d", "atoms_Å": {"N#1": "0.000 0.000 0.000", "N#2": "-0.039 -4.167 -0.005", "Cu#3": "1.020 -1.055 -1.046", "Cu#4": "-1.054 -3.091 -1.034", "Cu#5": "-1.032 -1.055 1.036", "Cu#6": "1.041 1.041 1.044", "Cu#7": "-1.064 1.020 -1.040", "Cu#8": "0.998 -3.117 1.033", "Cu#9": "1.016 -5.198 -1.042", "Cu#10": "-1.071 -5.200 1.055"}, "largest_force_left_eV/Å": 0.004}, "electrons_in_r²SCAN": {"net_spin_μB": 1, "moments_in_the_atoms'_spheres_μB": {"N#1": 0.07, "N#2": 0.07, "Cu#3": 0.09, "Cu#4": 0.09, "Cu#5": 0.1, "Cu#6": 0.05, "Cu#7": 0.05, "Cu#8": 0.12, "Cu#9": 0.05}, "least_gap_within_one_spin_at_the_k_point_eV": 0.15, "energies_of_other_net_spins_above_it_unrelaxed_eV": {"3 μB": 1.18}}, "top_of_the_host's_phonon_bands_in_r²SCAN": "648 cm⁻¹, from the force constants of a perfect cell of 120 sites. Those lack the long-range field of the longest longitudinal optical waves, which may lie higher, or in a gap. Without that field a gap among the optical bands can also close, and a mode in it then isn't listed.", "local_modes": [{"r²SCAN_wavenumber_cm⁻¹": 705, "degeneracy": 2, "split_in_this_cell_into_cm⁻¹": [706, 704], "lies": "9% above the host's phonon bands", "shares_of_its_kinetic_energy": {"N#2": 0.7, "N#1": 0.09, "Cu#10": 0.05, "Cu#9": 0.05, "Cu#4": 0.04}, "isotopes_in_r²SCAN": [{"change": "¹⁵N in place of ¹⁴N at N#2 and N#1", "wavenumber_cm⁻¹": 687, "shift_cm⁻¹": -18.4}], "by_method_cm⁻¹": {"r²SCAN": 706, "HSE06": 704, "PBEsol": 695, "RPBE": 709, "r²SCAN in the larger cell": 707}, "methods'_range_as_%_of_their_mean": 1.9}, {"r²SCAN_wavenumber_cm⁻¹": 698, "degeneracy": 2, "split_in_this_cell_into_cm⁻¹": [701, 694], "lies": "8% above the host's phonon bands", "shares_of_its_kinetic_energy": {"N#1": 0.68, "N#2": 0.1, "Cu#5": 0.05, "Cu#7": 0.04, "Cu#3": 0.03, "Cu#6": 0.03}, "isotopes_in_r²SCAN": [{"change": "¹⁵N in place of ¹⁴N at N#2 and N#1", "wavenumber_cm⁻¹": 680, "shift_cm⁻¹": -17.8}], "by_method_cm⁻¹": {"r²SCAN": 701, "HSE06": 697, "PBEsol": 698, "RPBE": 702, "r²SCAN in the larger cell": 690}, "methods'_range_as_%_of_their_mean": 0.8}, {"r²SCAN_wavenumber_cm⁻¹": 693, "degeneracy": 2, "split_in_this_cell_into_cm⁻¹": [699, 686], "lies": "7% above the host's phonon bands", "motion": "It's shared by N#1 and N#2.", "shares_of_its_kinetic_energy": {"N#1": 0.39, "N#2": 0.36, "Cu#8": 0.07, "Cu#6": 0.03, "Cu#3": 0.03, "Cu#7": 0.02}, "isotopes_in_r²SCAN": [{"change": "¹⁵N in place of ¹⁴N at N#2 and N#1", "wavenumber_cm⁻¹": 676, "shift_cm⁻¹": -17.1}], "by_method_cm⁻¹": {"r²SCAN": 699, "HSE06": 708, "PBEsol": 692, "RPBE": 711, "r²SCAN in the larger cell": 701}, "methods'_range_as_%_of_their_mean": 2.7}], "light_atoms_in_r²SCAN": [{"atom": "N#2", "neighbours_Å": {"Cu#4": 1.803, "Cu#9": 1.804, "Cu#8": 1.804, "Cu#10": 1.804}, "principal_axes": [{"axis": "0.36 0.50 -0.79", "force_constant_eV/Å²": 21.8, "own_wavenumber_cm⁻¹": 651, "quartiles_cm⁻¹": [700, 710, 710]}, {"axis": "0.65 -0.74 -0.17", "force_constant_eV/Å²": 21.6, "own_wavenumber_cm⁻¹": 648, "quartiles_cm⁻¹": [700, 700, 700]}, {"axis": "-0.67 -0.45 -0.59", "force_constant_eV/Å²": 20.2, "own_wavenumber_cm⁻¹": 627, "quartiles_cm⁻¹": [640, 690, 690]}]}, {"atom": "N#1", "neighbours_Å": {"Cu#3": 1.802, "Cu#5": 1.804, "Cu#7": 1.804, "Cu#6": 1.804}, "principal_axes": [{"axis": "-0.68 0.72 -0.15", "force_constant_eV/Å²": 21.4, "own_wavenumber_cm⁻¹": 645, "quartiles_cm⁻¹": [700, 700, 700]}, {"axis": "-0.17 -0.36 -0.92", "force_constant_eV/Å²": 21.2, "own_wavenumber_cm⁻¹": 642, "quartiles_cm⁻¹": [690, 700, 700]}, {"axis": "0.71 0.60 -0.36", "force_constant_eV/Å²": 20.9, "own_wavenumber_cm⁻¹": 637, "quartiles_cm⁻¹": [690, 690, 690]}]}], "bonds_by_method_Å": {"mean from N#2 to Cu#4, Cu#9, Cu#8 and Cu#10": {"r²SCAN": 1.804, "HSE06": 1.807, "PBEsol": 1.803, "RPBE": 1.801, "r²SCAN in the larger cell": 1.804}, "mean from N#1 to Cu#3, Cu#5, Cu#7 and Cu#6": {"r²SCAN": 1.803, "HSE06": 1.806, "PBEsol": 1.802, "RPBE": 1.801, "r²SCAN in the larger cell": 1.804}}, "host_crystal": {"primitive_cell_Å": ["4.2470 0.0000 0.0000", "0.0000 4.2470 0.0000", "0.0000 0.0000 4.2470"], "supercell_matrices": {"72 sites": [[2, -1, -1], [-2, -1, -1], [1, 1, -2]]}}, "run_times": ["r²SCAN relaxation, force constants and local modes, in VASP, in the small cell (72 atoms): 3,606 s on 32 vCPUs (AMD EPYC).", "HSE06 relaxation and displacements, in VASP, in the small cell (72 atoms): 5,436 s on 32 vCPUs (AMD EPYC).", "PBEsol relaxation and displacements, in VASP, in the small cell (72 atoms): 1,656 s on 16 vCPUs (AMD EPYC).", "RPBE relaxation and displacements, in VASP, in the small cell (72 atoms): 2,046 s on 16 vCPUs (AMD EPYC).", "r²SCAN relaxation and displacements, in VASP, in the main cell (120 atoms): 4,331 s on 32 vCPUs (AMD EPYC).", "r²SCAN single point at another spin, in VASP, in the small cell (72 atoms): 219 s on 16 vCPUs (AMD EPYC)."]}